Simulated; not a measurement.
{"series": "Adsorption of compounds of Zn on hydroxylated wurtzite ZnO(10-10), with 3.0 terminal OH, 3.0 bridging OH and 3.0 H₂O per nm²", "what_changes": "the ligands", "about": "These values are gathered from the members' own records, and the series may have further members that aren't given here. A pair of members is compared in the methods that have both. The methods disagree on it if two put it in opposite orders, each by more than any stated margin, and it's otherwise too close to tell if one is within that margin. Signs are counted likewise. A percentage is null where the mean size is within the margin. Agreement between methods doesn't show that they're right.", "quantities": [{"quantity": "adsorption energy, in eV", "methods_and_checks": ["Plane-wave PAW DFT, with one adsorbate in a periodic slab's cell. A learned potential proposed the poses, r²SCAN+rVV10 relaxed the best, and the other functionals took its lowest structure, which they relaxed again on metals and left as it was elsewhere, so another form may be lower in them. Each value is for the lowest structure found in which the adsorbate stays whole, counted from the clean slab and the free adsorbate, and is negative for binding. A member that reacted in every start, or in effect in its lowest structure, is missing. Reactions weren't searched for and no barrier was calculated, so a member with no remark on a lower product may be only metastable too. Members can also differ in their cell, as each one's coverage shows, and unlike surfaces in their slab's thickness and in how fully they're ended."], "members": [{"member": "ZnCl2", "note": "0.7 per nm²; Zn bonded to the surface's O at 1.99 Å, hydrogen-bonded, with 1 O–H bond of the slab opened; its class is unchecked against measurements", "r²SCAN+rVV10": -2.24, "rev-vdW-DF2": -1.7, "RPBE-D3": -1.71, "HSE06-D3": -2.21, "ωB97M-V": -2.15}, {"member": "ZnMe2", "note": "0.7 per nm²; Zn partly bonded to the surface's O at 2.44 Å; its class is unchecked against measurements", "r²SCAN+rVV10": -0.62, "rev-vdW-DF2": -0.35, "RPBE-D3": -0.52, "HSE06-D3": -0.57, "ωB97M-V": -0.57}, {"member": "ZnEt2", "note": "0.7 per nm²; Zn partly bonded to the surface's O at 2.42 Å; its class is unchecked against measurements", "r²SCAN+rVV10": -0.85, "rev-vdW-DF2": -0.59, "RPBE-D3": -0.77, "HSE06-D3": -0.77, "ωB97M-V": -0.79}], "agreement": {"margin": 0.05, "all methods": {"on_each_member's_sign": {"agree": 3, "disagree": 0}, "on_each_pair's_order": {"agree": 3, "disagree": 0}}, "rev-vdW-DF2 against r²SCAN+rVV10": {"on_each_member's_sign": {"agree": 3, "disagree": 0}, "on_each_pair's_order": {"agree": 3, "disagree": 0}, "mean_difference": 0.357, "mean_absolute_difference_as_percent_of_the_mean_size": 28.8, "mean_absolute_difference_in_changes_between_members_as_percent_of_their_mean_size": 17.3}, "RPBE-D3 against r²SCAN+rVV10": {"on_each_member's_sign": {"agree": 3, "disagree": 0}, "on_each_pair's_order": {"agree": 3, "disagree": 0}, "mean_difference": 0.237, "mean_absolute_difference_as_percent_of_the_mean_size": 19.1, "mean_absolute_difference_in_changes_between_members_as_percent_of_their_mean_size": 27.8}, "HSE06-D3 against r²SCAN+rVV10": {"on_each_member's_sign": {"agree": 3, "disagree": 0}, "on_each_pair's_order": {"agree": 3, "disagree": 0}, "mean_difference": 0.0533, "mean_absolute_difference_as_percent_of_the_mean_size": 4.3, "mean_absolute_difference_in_changes_between_members_as_percent_of_their_mean_size": 3.1}, "ωB97M-V against r²SCAN+rVV10": {"on_each_member's_sign": {"agree": 3, "disagree": 0}, "on_each_pair's_order": {"agree": 3, "disagree": 0}, "mean_difference": 0.0667, "mean_absolute_difference_as_percent_of_the_mean_size": 5.4, "mean_absolute_difference_in_changes_between_members_as_percent_of_their_mean_size": 2.5}}}]}